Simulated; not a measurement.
{"subject": "Diffusion of F as an interstitial along the Σ5 (310)[001] symmetric tilt boundary of RuAl (CsCl type)", "series": ["Interstitials diffusing along the Σ5 (310)[001] symmetric tilt boundary of RuAl (CsCl type), in which the moving element changes", "Diffusion of F as an interstitial along grain boundaries of RuAl (CsCl type), in which the boundary changes"], "method": "Plane-wave PAW r²SCAN, at a cutoff of 570 eV, with no spin–orbit coupling, zero-point energy, tunnelling or entropy. The periodic cell has 156 sites and one defect, 8.9 Å from its images. Its size is fixed, as are the atoms at its second boundary, 12.5 Å away. The perfect crystal's cell has 128 sites, and meshes that are about as dense. A learned potential proposed the defect's forms and the hops between them, some of several atoms at once, within about 4.5 Å of the boundary. An optimiser of ours then relaxed on r²SCAN's forces the forms that might be lowest, and the forms and saddles of the lowest routes, aiming at 0.03 eV/Å, on 4 k-points and with a Gaussian smearing of 0.25 eV. Those runs had no spin. Hops in which atoms pass from site to site in a ring round the cell, or that take an antisite about half its width from the rest of the defect, were left out. Each relaxed hop was traced from end to end, in steps that move no atom by more than about 1 Å, so a short one may have no points but its ends and its top. No frequencies were calculated. Each energy is a single point on 26 k-points, with a search for lower electronic states, extrapolated from a smearing of 0.15 eV. There the program solves a few k-points and interpolates to the rest, and the search's trials take a coarser mesh. The other methods are such single points on r²SCAN's deciding structures, on 26 k-points, scaled to their own volume of RuAl: PBEsol (510 eV, lengths × 0.9975) and RPBE (510 eV, lengths × 1.0131). Lengths, charges and moments are r²SCAN's. A route is a chain of hops that carries F on without end, at least partly along the named direction, and its migration barrier is its highest point over that defect's lowest form. Each migration barrier counts from the lowest state in its own cell, so where the boundary binds the mover it can have a higher one than the crystal and still carry more.", "known_errors": "In random cases without a gap, a second search, twice as hard and on another potential, changed the easiest direction's value by 0.03 eV on average (2% of the mean value), and by over 0.1 eV in 4 of 32, and the other direction's by 0.02 eV on average (1% of the mean value), and by over 0.1 eV in 3 of 32. In tests, mostly of metals' grain boundaries, a new search in a cell of about twice the area changed the easiest direction's value by 0.15 eV on average (8% of the mean value), and by over 0.1 eV in 7 of 12, and the other direction's by 0.13 eV on average (6% of the mean value), and by over 0.1 eV in 3 of 11. One ordered boundary or interface at 0 K isn't a real one, which is more disordered and has many routes.", "lab_check": "Too few measurements could be compared to pass or fail our migration barriers in conducting compounds. The mean error of r²SCAN was 1.56 eV for 3 loosely measured activation energies of guests in films of TiN (205% of their size, with all of ours too high). Such measurements disagree widely, and a film may have open gaps between its grains.", "clean_boundary": {"method": "r²SCAN", "crystal": "CsCl type", "sigma": 5, "disorientation_deg": 36.87, "energy_J_m2": 1.424, "excess_volume_A": 0.25, "work_of_separation_J_m2": 3.66, "roomiest_hole_radius_A": 2.05, "roomiest_hole_radius_in_the_bulk_A": 1.67, "repeat_in_coincidence_cells": 1, "found_by": "A search of 759 trials on interatomic potentials, ranked by the learned PET-MAD, varied the grains' slide, the boundary's number of atoms and its repeat, at the crystal's composition. r²SCAN relaxed the lowest candidates, and this is the lowest of those that ended soundly, or the simplest that ties with it."}, "in_the_perfect_crystal": [{"defect": "F as an interstitial", "searched": {"PET-MAD": {"starts": 23, "forms": 2, "paths": 60}, "r²SCAN": {"forms": 2, "paths": 11, "further_tops_looked_at": 5}}, "forms": [{"form": "A", "F": {"neighbours_A": {"Al": [1.89, 1.89], "Ru": [2.11, 2.11]}, "next_atom_beyond_those_A": 2.74, "Voronoi_volume_A3": 10.1, "Bader_charge_e": -0.96, "moment_muB": 0.0}, "over_the_lowest_form_eV": {"r²SCAN": 0.0}}, {"form": "B", "F": {"neighbours_A": {"Al": [1.85, 1.85], "Ru": [2.24, 2.26, 2.27, 2.29]}, "next_atom_beyond_those_A": 3.35, "Voronoi_volume_A3": 9.4, "Bader_charge_e": -0.96, "moment_muB": 0.0}, "over_the_lowest_form_eV": {"r²SCAN": 0.17}}], "main_hops": [{"hop": 1, "between_forms": ["A", "A"], "atoms_that_move_A": [["F", 2.98], ["Ru", 0.9]], "F_at_the_top": {"neighbours_A": {"Al": [1.87, 2.25, 2.28], "Ru": [2.09, 2.09]}, "next_atom_beyond_those_A": 2.63, "Voronoi_volume_A3": 10.2, "Bader_charge_e": -0.96, "moment_muB": 0.0}, "top_over_its_two_ends_eV": {"r²SCAN": [0.12, 0.12]}, "top_over_the_lowest_form_eV": {"r²SCAN": 0.12}}], "lowest_route_in_any_direction": {"hops_in_a_repeat": 2, "repeat_A": 2.98, "highest_hop": 1, "migration_barrier_eV": {"r²SCAN": 0.12, "PBEsol": 0.12, "RPBE": 0.1}}}], "at_the_boundary": [{"defect": "F as an interstitial", "searched": {"PET-MAD": {"starts": 176, "forms": 30, "paths": 100}, "r²SCAN": {"forms": 8, "paths": 12, "further_tops_looked_at": 11}}, "forms": [{"form": "A", "F": {"height_A": 0.48, "neighbours_A": {"Al": [1.72, 1.74]}, "next_atom_beyond_those_A": 2.5, "Voronoi_volume_A3": 12.5, "Bader_charge_e": -1.02}, "over_the_lowest_form_eV": {"r²SCAN": 0.0}}, {"form": "B", "F": {"height_A": 0.56, "neighbours_A": {"Al": [1.75, 1.76]}, "next_atom_beyond_those_A": 2.47, "Voronoi_volume_A3": 12.0, "Bader_charge_e": -1.03}, "over_the_lowest_form_eV": {"r²SCAN": 0.0}}, {"form": "C", "F": {"height_A": 1.46, "neighbours_A": {"Al": [2.03, 2.03], "Ru": [2.23, 2.23, 2.31]}, "next_atom_beyond_those_A": 2.63, "Voronoi_volume_A3": 11.0, "Bader_charge_e": -0.9}, "over_the_lowest_form_eV": {"r²SCAN": 1.24}}, {"form": "D", "F": {"height_A": 1.85, "neighbours_A": {"Al": [1.9, 1.9], "Ru": [2.1, 2.2]}, "next_atom_beyond_those_A": 2.56, "Voronoi_volume_A3": 10.8, "Bader_charge_e": -0.94}, "atoms_between_sites": ["F", "Ru"], "over_the_lowest_form_eV": {"r²SCAN": 1.63}}, {"form": "E", "F": {"height_A": 2.41, "neighbours_A": {"Al": [1.93, 1.93], "Ru": [2.12, 2.21]}, "next_atom_beyond_those_A": 2.55, "Voronoi_volume_A3": 10.6, "Bader_charge_e": -0.94}, "atoms_between_sites": ["F", "Ru"], "over_the_lowest_form_eV": {"r²SCAN": 1.85}}, {"form": "F", "F": {"height_A": 2.36, "neighbours_A": {"Al": [1.89, 1.89], "Ru": [2.07, 2.23]}, "next_atom_beyond_those_A": 2.59, "Voronoi_volume_A3": 10.6, "Bader_charge_e": -0.98}, "over_the_lowest_form_eV": {"r²SCAN": 1.9}}], "main_hops": [{"hop": 1, "between_forms": ["B", "B"], "atoms_that_move_A": [["F", 1.35]], "F_at_the_top": {"height_A": 0.5, "neighbours_A": {"Al": [1.73, 1.73]}, "next_atom_beyond_those_A": 2.4, "Voronoi_volume_A3": 12.3, "Bader_charge_e": -1.03}, "top_over_its_two_ends_eV": {"r²SCAN": [0.01, 0.01]}, "top_over_the_lowest_form_eV": {"r²SCAN": 0.01}}, {"hop": 2, "between_forms": ["B", "B"], "atoms_that_move_A": [["F", 1.63]], "F_at_the_top": {"height_A": 0.55, "neighbours_A": {"Al": [2.0, 2.01, 2.2, 2.2], "Ru": [2.5, 2.58]}, "next_atom_beyond_those_A": 3.03, "Voronoi_volume_A3": 11.1, "Bader_charge_e": -1.07}, "top_over_its_two_ends_eV": {"r²SCAN": [0.28, 0.28]}, "top_over_the_lowest_form_eV": {"r²SCAN": 0.29}}, {"hop": 3, "between_forms": ["E", "B"], "atoms_that_move_A": [["F", 3.53]], "F_at_the_top": {"height_A": 1.8, "neighbours_A": {"Al": [1.98, 2.27, 2.4, 2.65], "Ru": [2.12, 2.12]}, "next_atom_beyond_those_A": 3.0, "Voronoi_volume_A3": 11.4}, "top_over_its_two_ends_eV": {"r²SCAN": [0.09, 1.94]}, "top_over_the_lowest_form_eV": {"r²SCAN": 1.94}}, {"hop": 4, "between_forms": ["E", "F"], "atoms_that_move_A": [["F", 1.53], ["Ru", 0.98]], "F_at_the_top": {"height_A": 2.63, "neighbours_A": {"Al": [2.01, 2.12, 2.26, 2.37], "Ru": [2.07, 2.2]}, "next_atom_beyond_those_A": 2.95, "Voronoi_volume_A3": 10.1, "Bader_charge_e": -0.98}, "top_over_its_two_ends_eV": {"r²SCAN": [0.23, 0.18]}, "top_over_the_lowest_form_eV": {"r²SCAN": 2.08}}, {"hop": 5, "between_forms": ["F", "C"], "atoms_that_move_A": [["F", 1.86]], "F_at_the_top": {"height_A": 1.96, "neighbours_A": {"Al": [1.82, 1.82]}, "next_atom_beyond_those_A": 2.18, "Voronoi_volume_A3": 11.5, "Bader_charge_e": -0.98}, "top_over_its_two_ends_eV": {"r²SCAN": [0.23, 0.88]}, "top_over_the_lowest_form_eV": {"r²SCAN": 2.13}}, {"hop": 6, "between_forms": ["D", "B"], "atoms_that_move_A": [["F", 3.19], ["Ru", 1.02]], "F_at_the_top": {"height_A": 2.05, "neighbours_A": {"Al": [2.0, 2.02, 2.4, 2.42], "Ru": [2.04, 2.17]}, "next_atom_beyond_those_A": 2.9, "Voronoi_volume_A3": 10.1, "Bader_charge_e": -0.97}, "top_over_its_two_ends_eV": {"r²SCAN": [0.94, 2.57]}, "top_over_the_lowest_form_eV": {"r²SCAN": 2.57}}], "lowest_route_along_[001]": {"hops_in_a_repeat": 2, "repeat_A": {"[001]": 2.98, "[1-30]": 0.0}, "highest_hop": 2, "migration_barrier_eV": {"r²SCAN": 0.29, "PBEsol": 0.14, "RPBE": 0.23}}, "lowest_route_along_[1-30]": {"hops_in_a_repeat": 6, "repeat_A": {"[001]": 0.0, "[1-30]": 9.43}, "highest_hop": 6, "migration_barrier_eV": {"r²SCAN": 2.57, "PBEsol": 2.52, "RPBE": 2.47}}}], "result": {"in the perfect crystal": {"migration_barrier_eV": {"r²SCAN": 0.12, "PBEsol": 0.12, "RPBE": 0.1}}, "along [001]": {"migration_barrier_eV": {"r²SCAN": 0.29, "PBEsol": 0.14, "RPBE": 0.23}}, "along [1-30]": {"migration_barrier_eV": {"r²SCAN": 2.57, "PBEsol": 2.52, "RPBE": 2.47}}, "segregation_energy_eV_negative_if_bound": {"r²SCAN": -2.62, "PBEsol": -2.71, "RPBE": -2.62}, "easiest_top_over_the_lowest_state_in_the_perfect_crystal_eV": {"r²SCAN": -2.33, "PBEsol": -2.57, "RPBE": -2.39}, "easiest_direction_less_the_perfect_crystal_eV": {"r²SCAN": 0.17, "PBEsol": 0.02, "RPBE": 0.13}, "agreement": "In r²SCAN and RPBE the migration barrier is higher along the boundary. In PBEsol the difference is within 0.05 eV of zero. They span 0.15 eV, or 88% of the largest.", "with_the_segregation_energy_counted": {"about": "That difference plus the segregation energy is the change in the activation energy of the flux that this defect carries, while it's dilute and in equilibrium with the perfect crystal. A strongly bound one soon fills its sites, and then gains less. Another defect may carry more.", "easiest_direction_less_the_perfect_crystal_eV": {"r²SCAN": -2.45, "PBEsol": -2.69, "RPBE": -2.49}, "agreement": "The methods agree on the sign. In r²SCAN, PBEsol and RPBE that flux has a lower activation energy along the boundary. They span 0.24 eV, or 9% of the largest."}, "log10_rates": {"about": "The common logarithm of (kT/h) exp(−E/kT), per second, with that migration barrier as E. The prefactor is assumed, and entropies and correlation are left out, so it may be off by a few powers of ten. It's for a defect that is already there.", "at_100_C": {"easiest direction": {"r²SCAN": 9.0, "PBEsol": 11.0, "RPBE": 9.8, "spread": 2.0}, "perfect crystal": {"r²SCAN": 11.3, "PBEsol": 11.3, "RPBE": 11.5, "spread": 0.2}}, "at_400_C": {"easiest direction": {"r²SCAN": 11.0, "PBEsol": 12.1, "RPBE": 11.4, "spread": 1.1}, "perfect crystal": {"r²SCAN": 12.2, "PBEsol": 12.2, "RPBE": 12.4, "spread": 0.2}}}}, "structures": {"of": "F as an interstitial, at the boundary, relaxed in r²SCAN", "cell_A": [[8.9491, 0.0, 0.0], [0.0, 9.4332, 0.0], [0.0, 0.0, 25.0331]], "boundary_at_z_A": 12.52, "symbols": "Ru Al Ru Al Al Ru Al Ru Ru Al Ru Al Al Ru Al Ru Ru Al Ru Al Al Ru Al Ru Ru Al Al Ru Ru Al Ru Al Al Ru Al Ru Ru Al Al Ru Al Ru Al Ru Al Ru Ru Al Ru Al Ru Al Al Ru Ru Al Ru Al Al Ru Al Ru Ru Al Al Ru Al Ru Ru Al Al Ru Ru Al Ru Al Al Ru Al Ru Ru Al Al Ru Al Ru Al Ru Al Ru Ru Al Ru Al Ru Al Al Ru Ru Al Ru Al Al Ru Al Ru Ru Al Al Ru Al Ru Ru Al Al Ru Ru Al Ru Al Al Ru Al Ru Ru Al Al Ru Al Ru Al Ru Al Ru Ru Al Ru Al Ru Al Al Ru Ru Al Ru Al Al Ru Al Ru Ru Al Al Ru Al Ru F", "lowest_form_A": [[1.49, 8.68, 0.61], [0.0, 4.1, 0.86], [1.49, 5.92, 1.69], [0.0, 0.98, 1.96], [0.0, 8.63, 23.53], [1.49, 3.82, 23.87], [0.0, 1.79, 24.47], [0.0, 6.54, 24.73], [4.47, 8.68, 0.61], [2.98, 4.1, 0.86], [4.47, 5.92, 1.69], [2.98, 0.98, 1.96], [2.98, 8.63, 23.53], [4.47, 3.82, 23.87], [2.98, 1.79, 24.47], [2.98, 6.54, 24.73], [7.46, 8.68, 0.61], [5.97, 4.1, 0.86], [7.46, 5.92, 1.69], [5.97, 0.98, 1.96], [5.97, 8.63, 23.53], [7.46, 3.82, 23.87], [5.97, 1.79, 24.47], [5.97, 6.54, 24.73], [1.49, 2.95, 2.53], [0.0, 7.75, 2.62], [0.0, 4.8, 3.61], [1.49, 0.1, 3.67], [1.49, 6.71, 4.46], [0.0, 2.02, 4.52], [1.49, 3.86, 5.46], [-0.01, 8.54, 5.52], [-0.0, 5.78, 6.34], [1.49, 1.03, 6.4], [-0.0, 2.87, 7.36], [1.48, 7.61, 7.35], [1.48, 4.79, 8.2], [-0.01, 0.11, 8.26], [-0.01, 6.58, 9.26], [1.49, 1.96, 9.31], [-0.01, 3.91, 9.97], [1.48, 8.47, 10.09], [0.02, 0.8, 11.03], [1.47, 5.53, 11.31], [-0.01, 7.61, 11.88], [-0.02, 2.95, 12.22], [1.42, 1.0, 13.19], [-0.0, 5.42, 13.4], [1.48, 3.58, 14.22], [0.0, 8.46, 14.46], [1.46, 6.45, 15.19], [-0.02, 1.74, 15.19], [-0.02, 4.62, 16.19], [1.48, 9.36, 16.22], [1.49, 2.73, 17.04], [-0.0, 7.43, 17.1], [1.49, 5.56, 18.06], [-0.0, 0.88, 18.09], [0.0, 3.64, 18.92], [1.49, 8.4, 18.98], [0.0, 6.55, 19.94], [1.49, 1.81, 19.94], [1.49, 4.61, 20.78], [-0.0, 9.33, 20.84], [0.0, 2.83, 21.83], [1.49, 7.45, 21.89], [0.0, 5.49, 22.54], [1.49, 0.95, 22.71], [4.47, 2.95, 2.53], [2.98, 7.75, 2.62], [2.98, 4.8, 3.61], [4.47, 0.1, 3.67], [4.47, 6.71, 4.46], [2.98, 2.02, 4.52], [4.48, 3.86, 5.46], [2.98, 8.54, 5.52], [2.98, 5.78, 6.34], [4.48, 1.03, 6.4], [2.98, 2.87, 7.36], [4.49, 7.61, 7.35], [4.49, 4.79, 8.2], [2.98, 0.11, 8.25], [2.98, 6.57, 9.16], [4.48, 1.96, 9.31], [2.98, 3.91, 9.97], [4.49, 8.48, 10.09], [2.99, 0.83, 11.0], [4.5, 5.53, 11.31], [2.99, 7.4, 11.62], [2.99, 2.97, 12.22], [4.55, 1.0, 13.19], [2.98, 5.4, 13.43], [4.49, 3.58, 14.22], [2.99, 8.3, 14.71], [4.51, 6.45, 15.19], [2.99, 1.73, 15.18], [2.99, 4.62, 16.19], [4.49, 9.36, 16.22], [4.48, 2.73, 17.04], [2.98, 7.41, 17.16], [4.48, 5.56, 18.06], [2.98, 0.88, 18.08], [2.98, 3.64, 18.92], [4.48, 8.4, 18.98], [2.98, 6.55, 19.94], [4.48, 1.81, 19.94], [4.47, 4.61, 20.78], [2.98, 9.33, 20.84], [2.98, 2.82, 21.83], [4.47, 7.45, 21.89], [2.98, 5.49, 22.54], [4.47, 0.95, 22.71], [7.46, 2.95, 2.52], [5.97, 7.75, 2.62], [5.97, 4.8, 3.61], [7.46, 0.1, 3.67], [7.46, 6.71, 4.46], [5.97, 2.02, 4.52], [7.46, 3.86, 5.46], [5.97, 8.54, 5.52], [5.97, 5.78, 6.34], [7.46, 1.03, 6.4], [5.97, 2.87, 7.36], [7.46, 7.61, 7.38], [7.46, 4.8, 8.2], [5.98, 0.11, 8.26], [5.98, 6.58, 9.26], [7.46, 1.96, 9.34], [5.98, 3.91, 9.97], [7.46, 8.48, 10.14], [5.95, 0.8, 11.03], [7.46, 5.58, 11.31], [5.97, 7.61, 11.88], [5.99, 2.95, 12.22], [7.46, 0.82, 13.16], [5.98, 5.42, 13.4], [7.46, 3.57, 14.22], [5.96, 8.47, 14.46], [7.46, 6.5, 15.14], [5.99, 1.74, 15.19], [5.99, 4.62, 16.19], [7.46, 9.34, 16.21], [7.46, 2.73, 17.05], [5.98, 7.43, 17.1], [7.46, 5.57, 18.05], [5.98, 0.88, 18.09], [5.97, 3.64, 18.92], [7.46, 8.4, 18.98], [5.97, 6.55, 19.94], [7.46, 1.81, 19.95], [7.46, 4.61, 20.78], [5.97, 9.33, 20.84], [5.97, 2.83, 21.83], [7.46, 7.45, 21.89], [5.97, 5.49, 22.54], [7.46, 0.95, 22.71], [2.94, -0.97, 13.0]], "top_of_the_easiest_route_A": [[1.49, 8.68, 0.61], [0.0, 4.1, 0.86], [1.49, 5.92, 1.69], [0.0, 0.98, 1.96], [0.0, 8.63, 23.53], [1.49, 3.82, 23.87], [0.0, 1.79, 24.47], [0.0, 6.54, 24.73], [4.47, 8.68, 0.61], [2.98, 4.1, 0.86], [4.47, 5.92, 1.69], [2.98, 0.98, 1.96], [2.98, 8.63, 23.53], [4.47, 3.82, 23.87], [2.98, 1.79, 24.47], [2.98, 6.54, 24.73], [7.46, 8.68, 0.61], [5.97, 4.1, 0.86], [7.46, 5.92, 1.69], [5.97, 0.98, 1.96], [5.97, 8.63, 23.53], [7.46, 3.82, 23.87], [5.97, 1.79, 24.47], [5.97, 6.54, 24.73], [1.49, 2.95, 2.53], [0.0, 7.75, 2.62], [-0.0, 4.8, 3.61], [1.49, 0.1, 3.68], [1.49, 6.71, 4.47], [0.0, 2.02, 4.53], [1.49, 3.86, 5.47], [-0.0, 8.54, 5.53], [-0.0, 5.78, 6.35], [1.49, 1.02, 6.41], [-0.0, 2.86, 7.37], [1.49, 7.6, 7.37], [1.49, 4.79, 8.2], [-0.02, 0.1, 8.27], [-0.01, 6.56, 9.25], [1.49, 1.95, 9.33], [-0.01, 3.9, 9.96], [1.49, 8.44, 10.07], [0.04, 0.78, 11.05], [1.49, 5.49, 11.29], [-0.02, 7.52, 11.82], [-0.04, 2.94, 12.2], [1.49, 1.02, 13.22], [0.0, 5.34, 13.4], [1.49, 3.56, 14.21], [-0.06, 8.51, 14.52], [1.49, 6.48, 15.18], [-0.01, 1.73, 15.2], [-0.01, 4.63, 16.15], [1.49, 9.35, 16.21], [1.49, 2.74, 17.03], [-0.0, 7.43, 17.08], [1.49, 5.57, 18.02], [0.0, 0.9, 18.08], [-0.0, 3.66, 18.91], [1.49, 8.41, 18.96], [0.0, 6.55, 19.92], [1.49, 1.82, 19.94], [1.49, 4.62, 20.77], [0.0, 9.33, 20.83], [0.0, 2.83, 21.83], [1.49, 7.45, 21.87], [0.0, 5.49, 22.54], [1.49, 0.96, 22.7], [4.47, 2.95, 2.53], [2.98, 7.75, 2.62], [2.98, 4.8, 3.61], [4.47, 0.1, 3.68], [4.48, 6.71, 4.47], [2.98, 2.02, 4.53], [4.48, 3.86, 5.48], [2.99, 8.54, 5.53], [2.99, 5.78, 6.35], [4.48, 1.02, 6.41], [2.99, 2.86, 7.37], [4.48, 7.61, 7.39], [4.49, 4.8, 8.21], [3.0, 0.1, 8.27], [3.0, 6.56, 9.25], [4.47, 1.95, 9.36], [3.0, 3.9, 9.96], [4.48, 8.47, 10.17], [2.95, 0.78, 11.05], [4.49, 5.57, 11.32], [3.01, 7.52, 11.82], [3.02, 2.94, 12.2], [4.45, 0.79, 13.17], [2.98, 5.34, 13.4], [4.49, 3.53, 14.22], [3.05, 8.51, 14.52], [4.47, 6.51, 15.07], [3.0, 1.73, 15.2], [2.99, 4.63, 16.15], [4.49, 9.36, 16.24], [4.48, 2.74, 17.03], [2.99, 7.43, 17.08], [4.48, 5.58, 18.02], [2.99, 0.9, 18.08], [2.99, 3.66, 18.91], [4.48, 8.4, 18.96], [2.98, 6.55, 19.92], [4.47, 1.82, 19.94], [4.47, 4.62, 20.77], [2.98, 9.33, 20.83], [2.98, 2.83, 21.83], [4.47, 7.45, 21.88], [2.98, 5.49, 22.54], [4.47, 0.96, 22.7], [7.46, 2.95, 2.53], [5.97, 7.75, 2.62], [5.97, 4.8, 3.61], [7.46, 0.1, 3.68], [7.46, 6.71, 4.47], [5.97, 2.02, 4.53], [7.46, 3.86, 5.48], [5.97, 8.54, 5.53], [5.97, 5.78, 6.35], [7.46, 1.02, 6.41], [5.97, 2.86, 7.38], [7.45, 7.61, 7.39], [7.45, 4.8, 8.21], [5.97, 0.1, 8.29], [5.97, 6.59, 9.28], [7.46, 1.95, 9.36], [5.97, 3.91, 9.98], [7.46, 8.47, 10.17], [5.97, 0.79, 11.05], [7.45, 5.57, 11.32], [5.97, 7.62, 11.94], [5.97, 2.93, 12.2], [7.48, 0.79, 13.17], [5.97, 5.36, 13.39], [7.45, 3.53, 14.22], [5.97, 8.48, 14.48], [7.47, 6.51, 15.07], [5.97, 1.71, 15.17], [5.97, 4.64, 16.15], [7.44, 9.36, 16.24], [7.45, 2.74, 17.03], [5.97, 7.42, 17.07], [7.46, 5.58, 18.02], [5.97, 0.9, 18.1], [5.97, 3.66, 18.91], [7.46, 8.4, 18.96], [5.97, 6.55, 19.92], [7.46, 1.82, 19.94], [7.46, 4.62, 20.77], [5.97, 9.33, 20.83], [5.97, 2.83, 21.83], [7.46, 7.45, 21.88], [5.97, 5.49, 22.54], [7.46, 0.96, 22.7], [1.49, -1.48, 13.06]]}, "run_times": ["search for forms and paths on the learned potential PET-MAD (157 atoms): 2,327 s on 16 vCPUs (AMD EPYC).", "r²SCAN relaxations of forms, paths and saddles in the DFT code, 50 runs (129 to 157 atoms): 36 to 2,987 s each on 8 vCPUs (AMD EPYC, AMD EPYC 9755, Intel Xeon, Intel Xeon 6975P-C).", "search for forms and paths on the learned potential PET-MAD, 20 runs (129 to 157 atoms): 4 to 1,260 s each on 8 vCPUs (AMD EPYC, Intel Xeon).", "r²SCAN single point, with a search for lower electronic states, in the DFT code, 16 runs (129 to 157 atoms): 50 to 138 s each on one H100.", "PBEsol stresses of the perfect crystal, for its lattice, in the DFT code (2 atoms): 5 s on 16 vCPUs (AMD EPYC).", "PBEsol single point, with a search for lower electronic states, in the DFT code, 6 runs (129 to 157 atoms): 24 to 31 s each on one H100.", "RPBE stresses of the perfect crystal, for its lattice, in the DFT code (2 atoms): 5 s on 16 vCPUs (AMD EPYC).", "RPBE single point, with a search for lower electronic states, in the DFT code, 6 runs (129 to 157 atoms): 24 to 39 s each on one H100.", "PBEsol single point, with a search for lower electronic states, in the DFT code (156 atoms): 22 s on one H200.", "RPBE single point, with a search for lower electronic states, in the DFT code (156 atoms): 24 s on one H200.", "r²SCAN single point, with a search for lower electronic states, in the DFT code (128 atoms): 607 s on 16 vCPUs (Intel Xeon).", "PBEsol single point, with a search for lower electronic states, in the DFT code (128 atoms): 121 s on 16 vCPUs (AMD EPYC).", "RPBE single point, with a search for lower electronic states, in the DFT code (128 atoms): 146 s on 16 vCPUs (AMD EPYC)."]}